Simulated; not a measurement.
{"material": "F-43m CdTe(110) on P-43m Cu₃TaSe₄(110)", "family": "junctions of semiconductors and insulators", "design": {"substrate": "Cu3TaSe4", "film": "CdTe", "fit": 1}, "method": "One abrupt interface between two stoichiometric slabs in vacuum, at 0 K, with the film strained to the substrate. Indices are on the axes of each space group's standard setting. Each crystal was relaxed beforehand in r²SCAN+rVV10 in VASP. The learned potential PET-MAD ranked its faces and endings, and with D3 chose the arrangement, and but for magnetic metals and some other magnets set the film's thinning and inner displacements and each slab's far face, which DFT holds as they are. r²SCAN+rVV10 in our DFT code (PAW, 480 eV, dipole correction) relaxed up to 6 Å on each side of the interface, and the same atoms of each slab alone, for up to three pairs of endings. The values are those of the pair with the highest work of separation less the cost of its two cuts, which is the potential's less what the bare slabs gain in DFT. Band edges are those of the unstrained bulk crystals in HSE06, plus any spin–orbit shift from r²SCAN in VASP, lined up by the atoms' potentials in each slab's middle, and followed to the interface along any field there.", "check_against_measurements": {"summary": "The valence offsets were compared with published measurements on 103 pairs, whatever face was measured, and the conduction offsets on 40, many of them derived from measured gaps. They were 0.91 and 0.93 eV off (root mean square). Half of the valence offsets were within 0.38 eV, but 19 missed by over 1 eV, and the worst by 3.9 eV. Sorted afterwards, those with a face that is said to be made neutral by a partly filled plane, or with a warning of a field, did no better than predicting no change, and those with a gap of over 6 eV were about 1.2 eV off. The work and the dipole are unchecked. About a fifth of the library was added after this comparison: most of its magnets, ordered alloys and semimetals, every crystal of over 24 atoms, and those with Pr, Nd or a noble gas.", "properties": {"valence offset": {"bar": "missed, with a mean error in a change of 0.92 eV, against a bar of 0.35 and 1.76 for predicting no change", "least_change_taken_as_resolved": "0.95 eV"}, "conduction offset": {"bar": "missed, with a mean error in a change of 0.70 eV, against a bar of 0.35 and 1.42 for predicting no change", "least_change_taken_as_resolved": "0.95 eV"}}}, "known_limit": "Our DFT code often warns that a k-mesh, which is shifted off Γ, lacks the crystal's symmetry. For 107 bulk crystals with that warning, the HSE06 gaps were within 0.1 eV of VASP's. Its effect on the slabs is untested.", "warnings": ["Nothing tests how far the two crystals would react in time, or whether this interface could be grown. Other faces, endings or oxygen contents can give very different values."], "caution": "Some of these results are doubtful; see the notes after them.", "substrate": {"formula": "Cu3TaSe4", "space_group": "P-43m", "lattice_lengths_A": [5.619, 5.619, 5.619], "face": "(110)", "cells_in_the_ending": 1, "outer_planes_before_relaxing": "CuSe, CuTaSe₂ at 2.0 Å (the cut goes through a plane of Cu₂Se₂, and leaves it partly filled, with CuSe)", "on_the_relaxed_bare_face": "each element's outermost atom lies at a depth of 0.0 Å for Se, 0.4 Å for Cu and 2.0 Å for Ta", "hse06_gap_eV": 2.39, "r2scan_rvv10_gap_without_spin_orbit_coupling_eV": 1.74, "spin_orbit_coupling_included": true, "bare_ionisation_energy_eV": 5.32, "bare_electron_affinity_eV": 2.92}, "film": {"formula": "CdTe", "space_group": "F-43m", "lattice_lengths_A": [6.527, 6.527, 6.527], "face": "(110)", "cells_in_the_ending": 1, "outer_planes_before_relaxing": "CdTe, CdTe at 2.3 Å", "on_the_relaxed_bare_face": "each element's outermost atom lies at a depth of 0.0 Å for Te and 0.8 Å for Cd", "note": "The lattice lengths are the unstrained crystal's, and the bare levels the strained film's.", "hse06_gap_eV": 1.29, "r2scan_rvv10_gap_without_spin_orbit_coupling_eV": 1.17, "spin_orbit_coupling_included": true, "bare_ionisation_energy_eV": 5.43, "bare_electron_affinity_eV": 4.14}, "fit": "3 cells of CdTe(110) on 2 of Cu₃TaSe₄(110), with [1-1-2] along [1-10], in 89.3 Å² and 140 atoms; the film is strained by −0.6% and −0.6% in the plane and +0.7% along its normal", "values": {"valence_offset_eV": 0.1, "conduction_offset_eV": -1.0, "work_of_separation_J_per_m2": 0.53, "shortest_distance_across_A": 2.46, "interface_dipole_eV": 0.22, "alignment": "between types I and II, as the two valence edges are nearly level"}, "standard_errors": {}, "definitions": {"valence_offset_eV": "The film's valence edge less the substrate's.", "conduction_offset_eV": "The film's conduction edge less the substrate's.", "work_of_separation_J_per_m2": "The energy to part the interface into two relaxed slabs, with the film still strained.", "shortest_distance_across_A": "The shortest distance between an atom of the substrate and one of the film.", "interface_dipole_eV": "How far joining raises the film's levels against the substrate's, from where a common vacuum level puts them."}, "search": ["the learned potential PET-MAD, with D3's dispersion, relaxed 32 placings, and has a work of separation of 0.56 J/m² for this one", "Cu₃TaSe₄ ends, before relaxing and in one cell of its face, in CuSe, CuTaSe₂ at 2.0 Å (the cut goes through a plane of Cu₂Se₂, and leaves it partly filled, with CuSe)", "CdTe ends, before relaxing and in one cell of its face, in CdTe, CdTe at 2.3 Å"], "other_endings": [], "bonding": "shortest distance across 2.46 Å (Te–Cu, the film's atom first); contacts within 1.17 times their covalent radii and 0.7 Å of both atoms' shortest: Te–Cu 2.2 per nm² at 2.46–2.57 Å, Cd–Se 2.2 per nm² at 2.77–2.86 Å, Cd–Cu 1.1 per nm² at 2.89 Å", "structure": {"cell_A": [[0.0, 7.947, 0.0], [-11.239, 0.0, 0.0], [0.0, 0.0, 56.0]], "symbols": "Se Cu Cu Ta Se Se Se Cu Cu Se Cu Ta Se Se Se Cu Cu Se Cu Ta Se Se Se Cu Cu Se Cu Ta Se Se Se Cu Cu Se Cu Ta Se Se Cu Se Se Cu Cu Ta Se Se Se Cu Cu Se Cu Ta Se Se Se Cu Cu Se Cu Ta Se Se Se Cu Cu Se Cu Ta Se Se Se Cu Cu Se Cu Ta Se Se Cu Se Cd Te Cd Te Cd Te Cd Te Cd Te Cd Te Cd Te Cd Te Cd Te Cd Te Cd Te Cd Te Cd Te Cd Te Cd Te Cd Te Cd Te Cd Te Cd Te Cd Te Cd Te Cd Te Cd Te Cd Te Cd Te Cd Te Cd Te Cd Te Cd Te Cd Te", "substrate_atoms": 80, "positions_from_the_learned_potential_A": [[-1.33, 4.2, 6.65], [-2.56, 6.09, 7.14], [-5.61, 4.0, 8.66], [-2.81, 3.97, 8.61], [-4.23, 6.02, 8.76], [-4.21, 2.01, 8.6], [-1.4, 0.0, 10.64], [-2.87, 1.96, 10.62], [-2.76, 5.93, 10.68], [-1.42, 3.93, 10.63], [-5.62, 0.0, 12.63], [-2.81, 0.0, 12.63], [-4.22, 2.0, 12.63], [-4.22, 5.95, 12.63], [-1.4, 3.97, 14.61], [-2.81, 5.96, 14.62], [-2.81, 1.99, 14.62], [-1.4, 0.0, 14.63], [-5.62, 3.97, 16.6], [-2.81, 3.97, 16.6], [-4.22, 5.97, 16.6], [-4.22, 1.98, 16.6], [-1.4, 0.0, 18.58], [-2.81, 1.99, 18.59], [-2.81, 5.96, 18.59], [-1.4, 3.97, 18.6], [-5.62, 0.0, 20.58], [-2.81, 0.0, 20.58], [-4.22, 2.0, 20.58], [-4.22, 5.95, 20.58], [-1.39, 3.83, 22.52], [-2.72, 5.87, 22.59], [-2.91, 1.91, 22.55], [-1.41, 7.92, 22.58], [-5.49, 4.22, 24.55], [-2.7, 3.67, 24.57], [-3.73, 5.89, 24.85], [-4.42, 2.01, 24.43], [-2.15, 5.33, 26.56], [-1.15, 3.16, 26.4], [-6.95, 4.2, 6.65], [-8.18, 6.09, 7.14], [-11.23, 4.0, 8.66], [-8.42, 3.97, 8.61], [-9.85, 6.02, 8.76], [-9.83, 2.01, 8.6], [-7.02, 0.0, 10.64], [-8.49, 1.96, 10.62], [-8.38, 5.93, 10.68], [-7.03, 3.93, 10.63], [0.0, 0.0, 12.63], [-8.43, 0.0, 12.63], [-9.84, 2.0, 12.63], [-9.84, 5.95, 12.63], [-7.02, 3.97, 14.61], [-8.43, 5.96, 14.62], [-8.43, 1.99, 14.62], [-7.02, 0.0, 14.63], [0.0, 3.97, 16.6], [-8.43, 3.97, 16.6], [-9.84, 5.97, 16.6], [-9.84, 1.98, 16.6], [-7.02, 0.0, 18.58], [-8.43, 1.99, 18.59], [-8.43, 5.96, 18.59], [-7.02, 3.97, 18.6], [0.0, 0.0, 20.58], [-8.43, 0.0, 20.58], [-9.84, 2.0, 20.58], [-9.84, 5.95, 20.58], [-6.97, 4.17, 22.59], [-8.5, 6.05, 22.56], [-8.32, 2.13, 22.53], [-7.02, 0.05, 22.57], [-11.12, 3.73, 24.41], [-8.36, 4.22, 24.6], [-10.07, 5.99, 24.42], [-9.42, 2.06, 24.67], [-8.62, 6.57, 26.21], [-6.94, 4.93, 26.47], [-11.15, 4.34, 48.54], [-8.52, 4.58, 49.35], [-0.23, 0.8, 46.91], [-1.15, 6.08, 46.78], [-0.19, 4.72, 44.51], [-8.61, 4.7, 44.51], [-7.68, 3.4, 42.18], [-1.11, 6.03, 42.18], [-0.19, 4.72, 39.86], [-8.61, 4.7, 39.86], [-0.19, 0.75, 37.53], [-1.11, 6.03, 37.53], [-0.19, 4.72, 35.21], [-8.61, 4.7, 35.21], [-0.19, 0.75, 32.89], [-1.11, 6.03, 32.89], [-0.13, 4.89, 30.49], [-8.57, 4.55, 30.44], [-0.18, 1.21, 28.25], [-1.27, 6.54, 28.5], [-3.66, 1.69, 48.54], [-1.03, 1.93, 49.35], [-3.98, 6.1, 46.91], [-4.89, 3.43, 46.78], [-3.93, 2.07, 44.51], [-1.11, 2.05, 44.51], [-0.19, 0.75, 42.18], [-4.86, 3.38, 42.18], [-3.93, 2.07, 39.86], [-1.11, 2.05, 39.86], [-3.93, 6.05, 37.53], [-4.86, 3.38, 37.53], [-3.93, 2.07, 35.21], [-1.11, 2.05, 35.21], [-3.93, 6.05, 32.89], [-4.86, 3.38, 32.89], [-3.88, 1.92, 30.69], [-1.08, 2.24, 30.68], [-3.91, 5.51, 28.9], [-4.53, 2.93, 28.22], [-7.4, 6.99, 48.54], [-4.77, 7.23, 49.35], [-7.72, 3.45, 46.91], [-8.64, 0.78, 46.78], [-7.68, 7.37, 44.51], [-4.86, 7.35, 44.51], [-3.93, 6.05, 42.18], [-8.61, 0.73, 42.18], [-7.68, 7.37, 39.86], [-4.86, 7.35, 39.86], [-7.68, 3.4, 37.53], [-8.61, 0.73, 37.53], [-7.68, 7.37, 35.21], [-4.86, 7.35, 35.21], [-7.68, 3.4, 32.89], [-8.61, 0.73, 32.89], [-7.93, 7.32, 30.47], [-5.08, 7.3, 30.64], [-7.31, 2.97, 28.4], [-8.71, 0.49, 27.98]], "relaxed_positions_A": [[-1.33, 4.2, 6.65], [-2.56, 6.09, 7.14], [-5.61, 4.0, 8.66], [-2.81, 3.97, 8.61], [-4.23, 6.02, 8.76], [-4.21, 2.01, 8.6], [-1.4, 0.0, 10.64], [-2.87, 1.96, 10.62], [-2.76, 5.93, 10.68], [-1.42, 3.93, 10.63], [-5.62, 0.0, 12.63], [-2.81, 0.0, 12.63], [-4.22, 2.0, 12.63], [-4.22, 5.95, 12.63], [-1.4, 3.97, 14.61], [-2.81, 5.96, 14.62], [-2.81, 1.99, 14.62], [-1.4, 0.0, 14.63], [-5.62, 3.97, 16.6], [-2.81, 3.97, 16.6], [-4.22, 5.97, 16.6], [-4.22, 1.98, 16.6], [-1.4, 0.0, 18.58], [-2.81, 1.99, 18.59], [-2.81, 5.96, 18.59], [-1.4, 3.97, 18.6], [-5.62, 0.0, 20.58], [-2.81, 0.0, 20.58], [-4.22, 2.0, 20.58], [-4.22, 5.95, 20.58], [-1.38, 3.84, 22.51], [-2.71, 5.88, 22.59], [-2.89, 1.92, 22.54], [-1.4, 7.92, 22.57], [-5.5, 4.19, 24.57], [-2.7, 3.69, 24.57], [-3.75, 5.91, 24.85], [-4.4, 2.0, 24.43], [-2.18, 5.36, 26.58], [-1.17, 3.21, 26.42], [-6.95, 4.2, 6.65], [-8.18, 6.09, 7.14], [-11.23, 4.0, 8.66], [-8.42, 3.97, 8.61], [-9.85, 6.02, 8.76], [-9.83, 2.01, 8.6], [-7.02, 0.0, 10.64], [-8.49, 1.96, 10.62], [-8.38, 5.93, 10.68], [-7.03, 3.93, 10.63], [0.0, 0.0, 12.63], [-8.43, 0.0, 12.63], [-9.84, 2.0, 12.63], [-9.84, 5.95, 12.63], [-7.02, 3.97, 14.61], [-8.43, 5.96, 14.62], [-8.43, 1.99, 14.62], [-7.02, 0.0, 14.63], [0.0, 3.97, 16.6], [-8.43, 3.97, 16.6], [-9.84, 5.97, 16.6], [-9.84, 1.98, 16.6], [-7.02, 0.0, 18.58], [-8.43, 1.99, 18.59], [-8.43, 5.96, 18.59], [-7.02, 3.97, 18.6], [0.0, 0.0, 20.58], [-8.43, 0.0, 20.58], [-9.84, 2.0, 20.58], [-9.84, 5.95, 20.58], [-6.96, 4.16, 22.57], [-8.49, 6.04, 22.56], [-8.32, 2.12, 22.54], [-7.01, 0.06, 22.57], [-11.14, 3.78, 24.45], [-8.37, 4.21, 24.57], [-10.05, 6.02, 24.43], [-9.48, 2.07, 24.65], [-8.62, 6.55, 26.23], [-6.97, 4.87, 26.47], [-11.18, 4.3, 48.54], [-8.55, 4.55, 49.36], [-0.26, 0.77, 46.92], [-1.18, 6.04, 46.78], [-0.22, 4.69, 44.51], [-8.63, 4.67, 44.51], [-7.71, 3.36, 42.19], [-1.14, 5.99, 42.19], [-0.22, 4.69, 39.86], [-8.63, 4.67, 39.86], [-0.22, 0.71, 37.54], [-1.14, 5.99, 37.54], [-0.22, 4.69, 35.21], [-8.63, 4.67, 35.21], [-0.22, 0.71, 32.89], [-1.14, 5.99, 32.89], [-0.14, 4.88, 30.48], [-8.58, 4.54, 30.45], [-0.19, 1.23, 28.24], [-1.3, 6.56, 28.52], [-3.69, 1.65, 48.54], [-1.05, 1.9, 49.36], [-4.0, 6.07, 46.92], [-4.92, 3.39, 46.78], [-3.96, 2.04, 44.51], [-1.14, 2.02, 44.51], [-0.22, 0.71, 42.19], [-4.89, 3.34, 42.19], [-3.96, 2.04, 39.86], [-1.14, 2.02, 39.86], [-3.96, 6.01, 37.54], [-4.89, 3.34, 37.54], [-3.96, 2.04, 35.21], [-1.14, 2.02, 35.21], [-3.96, 6.01, 32.89], [-4.89, 3.34, 32.89], [-3.88, 1.9, 30.7], [-1.08, 2.23, 30.68], [-3.92, 5.5, 28.87], [-4.54, 2.9, 28.23], [-7.43, 6.95, 48.54], [-4.8, 7.2, 49.36], [-7.75, 3.42, 46.92], [-8.67, 0.74, 46.78], [-7.71, 7.34, 44.51], [-4.89, 7.32, 44.51], [-3.96, 6.01, 42.19], [-8.63, 0.7, 42.19], [-7.71, 7.34, 39.86], [-4.89, 7.32, 39.86], [-7.71, 3.36, 37.54], [-8.63, 0.7, 37.54], [-7.71, 7.34, 35.21], [-4.89, 7.32, 35.21], [-7.71, 3.36, 32.89], [-8.63, 0.7, 32.89], [-7.93, 7.3, 30.47], [-5.08, 7.29, 30.64], [-7.32, 2.94, 28.43], [-8.72, 0.48, 27.97]], "largest_force_eV_per_A": 0.027}, "notes_on_the_results": {"warnings": ["Cu₃TaSe₄'s bare levels, and so the dipole, are those of its partly filled plane, and may be far from a real surface's. So may the line-up, where the crystals hardly bond."]}, "run_times": ["structure search with the learned potential PET-MAD and D3 (140 atoms): 231 s on 16 vCPUs (AMD EPYC).", "r²SCAN+rVV10 potentials and edges of a bulk crystal in our DFT code, 2 runs (2 to 8 atoms): 4 to 5 s each on 16 vCPUs (AMD EPYC).", "HSE06 band edges of a bulk crystal in our DFT code, 2 runs (2 to 8 atoms): 9 to 12 s each on 16 vCPUs (AMD EPYC).", "r²SCAN+rVV10 relaxation of a slab in our DFT code, 3 runs (60 to 140 atoms): 48 to 489 s each on 16 vCPUs (AMD EPYC, Intel Xeon).", "r²SCAN+rVV10 single point of a slab in our DFT code, 3 runs (60 to 140 atoms): 52 to 546 s each on 16 vCPUs (AMD EPYC, Intel Xeon)."]}